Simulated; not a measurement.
{"formula": "Zn2MnTe3", "space_group": "P3m1", "property": "effective masses", "method": {"name": "r²SCAN+rVV10 without spin–orbit coupling or phonons, as the bare bands' conductivity masses, averaged over each edge's carriers at 300 K", "program": "The DFT code and BoltzTraP2 26.3.1", "known_error": "We have no test on magnets, whose masses depend strongly on the functional."}, "notes": ["A carrier's mass is the harmonic mean over directions.", "The distance to the next band is the least at one k-point, among the states within 0.1 eV of the edge.", "The masses are averaged over magnetic domains.", "Spin–orbit coupling on its heavy atoms can change the masses markedly.", "The moments are held in their order, which a real crystal may have lost at 300 K. Another order, even of nearly the same energy, can halve or double a heavy mass.", "The remaining notes are on the crystal's structure and ground state.", "A non-collinear magnetic order, of which none was calculated, may be lower.", "Without a U, the gap in r²SCAN+rVV10 of a compound with moments on an open d shell can be several times too narrow.", "With spin–orbit coupling a gap in r²SCAN+rVV10 is usually too narrow, so it needn't be nearer the real one than the gap without.", "r²SCAN+rVV10 can choose the wrong magnetic order, or give one to a crystal that really has none."], "caution": "The crystal's structure or ground state is in some doubt; see the notes after the results.", "structure": {"cell": {"a": 4.329, "c": 10.726}, "sites": [["Zn", "1a", 0, 0, 0], ["Zn", "1b", "1/3", "2/3", 0.3252], ["Mn", "1c", "2/3", "1/3", 0.6604], ["Te", "1a", 0, 0, 0.7537], ["Te", "1b", "1/3", "2/3", 0.0796], ["Te", "1c", "2/3", "1/3", 0.407]], "relaxed_in": "r²SCAN+rVV10", "starting_structure": "a guess, made by putting other elements into another crystal's structure, and relaxing or resizing it with learned potentials"}, "values": {"electron_mass_mₑ": 1.3, "electron_masses_by_direction_mₑ": {"in the ab plane": 1.1, "along c": 2.6}, "electron_density_of_states_mass_mₑ": 0.95, "effective_density_of_conduction_states_at_300_K_per_cm3": 2.3e+19, "distance_to_the_next_conduction_band_of_its_spin_eV": 0.02, "hole_mass_mₑ": 0.64, "hole_masses_by_direction_mₑ": {"in the ab plane": 0.45, "along c": 4.0}, "hole_density_of_states_mass_mₑ": 1.4, "effective_density_of_valence_states_at_300_K_per_cm3": 4e+19, "distance_to_the_next_valence_band_of_its_spin_eV": 0.13}, "ground_state": {"method": "r²SCAN+rVV10", "program": "dft", "energy_above_hull_meV_per_atom": 18, "magnetic_order": "antiferromagnetic"}, "notes_on_the_results": {"notes": ["The magnetic cell is twice as large as the crystal's primitive cell. That folds the bands, so the next band can be the same one, brought from another wavevector.", "The remaining notes are on the crystal's structure and ground state.", "In its magnetic order, a distortion strains the crystal by up to 0.3%, which is averaged out in the structure that is given."]}, "run_times": {"this_property": ["r²SCAN+rVV10 single point with band energies, 6 runs (12 atoms, 120 k-points, spin-polarised): from 32 s (bands at 49 k-points) to 82 s (bands at 320 k-points) on 16 vCPUs (AMD EPYC), summing to 6.2 min.", "BoltzTraP2, band interpolation and Boltzmann transport (12 atoms, 16 bands, 805 irreducible k-points): 31 s on 4 vCPUs (AMD EPYC).", "Together these used 1.7 vCPU-hours."]}}